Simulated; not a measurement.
{"series": "Wet etching by OH⁻, with 3 further water molecules: Ge–SiH₃, with H or OH on the centre", "what_changes": "the number of OH groups on the centre", "about": "These values are gathered from the members' own records, and the series may have further members that aren't given here. A pair of members is compared in the methods that have both. The methods disagree on it if two put it in opposite orders, each by more than any stated margin, and it's otherwise too close to tell if one is within that margin. Signs are counted likewise. A percentage is null where the mean size is within the margin. Agreement between methods doesn't show that they're right.", "quantities": [{"quantity": "the free-energy barrier at 25 °C, in kJ/mol, as the largest rise from the separate reactants, their complex or an intermediate", "methods_and_checks": ["Each cluster is a free molecule, whose name gives the bond that breaks after a dash, or as atoms 1 and 2 of its SMILES, and one step's rate isn't a film's etch rate. The functionals' values are def2-TZVPD single points by PySCF 2.15.1, in SMD water unless another continuum is named, on B3LYP-D4's structures, which a learned potential proposed, and with B3LYP-D4's vibrations. Any CCSD(T) is Psi4 1.11's DLPNO, with MP2's correction to the basis limit and ωB97M-V's solvation. The separate reactants are the cluster alone, and the etchant with its waters, each at 1 mol/L but for water, which is pure. Every method's barrier is along the path whose top is the lowest found by ωB97M-V, though it may start from a minimum beside that path, and every method's highest free energy is on that same path, which needn't be the lowest by the other methods. These calculations missed their check against measurements. ωB97M-V's barriers are 13 kJ/mol (17%) off on average for molecules in water, and order 49 of 53 clearly different pairs rightly, but its differences are about as far off as the measured ones are large. Against films' etch rates it's 27 kJ/mol (30%) off for Si, Ge and their compounds, and 44 (54%) too low for metals' oxides. It orders only 24 of 35 clear pairs of films rightly, and wrongly makes nitride faster than silica in dilute HF, and Ge slower than Si in H₂O₂.", "Water's own path also runs in such a bath, so a barrier above water's doesn't mean that this etchant slows the step."], "members": [{"member": "GeH₃–SiH₃", "note": "Direct.", "ωB97M-V": 112.9, "PBE0-D3(BJ)": 113.7, "r²SCAN-D4": 115.6, "LC-ωPBE-D3(BJ)": 128.0, "CCSD(T)": 123.3, "ωB97M-V in C-PCM": 108.7}, {"member": "GeH₂(OH)–SiH₃", "note": "Associative.", "ωB97M-V": 87.6, "PBE0-D3(BJ)": 90.6, "r²SCAN-D4": 90.8, "LC-ωPBE-D3(BJ)": 105.4, "CCSD(T)": 96.3, "ωB97M-V in C-PCM": 79.7}, {"member": "GeH(OH)₂–SiH₃", "note": "Associative.", "ωB97M-V": 79.2, "PBE0-D3(BJ)": 80.2, "r²SCAN-D4": 78.9, "LC-ωPBE-D3(BJ)": 97.9, "CCSD(T)": 87.8, "ωB97M-V in C-PCM": 70.8}, {"member": "Ge(OH)₃–SiH₃", "note": "Associative.", "ωB97M-V": 80.9, "PBE0-D3(BJ)": 78.0, "r²SCAN-D4": 78.2, "LC-ωPBE-D3(BJ)": 94.6, "CCSD(T)": 86.6, "ωB97M-V in C-PCM": 70.6}], "agreement": {"margin": 4.0, "all methods": {"on_each_member's_sign": {"agree": 4, "disagree": 0}, "on_each_pair's_order": {"agree": 5, "disagree": 0, "too_close_to_tell": 1}}, "PBE0-D3(BJ) against ωB97M-V": {"on_each_member's_sign": {"agree": 4, "disagree": 0}, "on_each_pair's_order": {"agree": 5, "disagree": 0, "too_close_to_tell": 1}, "mean_difference": 0.475, "mean_absolute_difference_as_percent_of_the_mean_size": 2.1, "mean_absolute_difference_in_changes_between_members_as_percent_of_their_mean_size": 16.6}, "r²SCAN-D4 against ωB97M-V": {"on_each_member's_sign": {"agree": 4, "disagree": 0}, "on_each_pair's_order": {"agree": 5, "disagree": 0, "too_close_to_tell": 1}, "mean_difference": 0.725, "mean_absolute_difference_as_percent_of_the_mean_size": 2.5, "mean_absolute_difference_in_changes_between_members_as_percent_of_their_mean_size": 19.2}, "LC-ωPBE-D3(BJ) against ωB97M-V": {"on_each_member's_sign": {"agree": 4, "disagree": 0}, "on_each_pair's_order": {"agree": 5, "disagree": 0, "too_close_to_tell": 1}, "mean_difference": 16.3, "mean_absolute_difference_as_percent_of_the_mean_size": 18.1, "mean_absolute_difference_in_changes_between_members_as_percent_of_their_mean_size": 16.4}, "CCSD(T) against ωB97M-V": {"on_each_member's_sign": {"agree": 4, "disagree": 0}, "on_each_pair's_order": {"agree": 5, "disagree": 0, "too_close_to_tell": 1}, "mean_difference": 8.35, "mean_absolute_difference_as_percent_of_the_mean_size": 9.3, "mean_absolute_difference_in_changes_between_members_as_percent_of_their_mean_size": 13.2}, "ωB97M-V in C-PCM against ωB97M-V": {"on_each_member's_sign": {"agree": 4, "disagree": 0}, "on_each_pair's_order": {"agree": 5, "disagree": 0, "too_close_to_tell": 1}, "mean_difference": -7.7, "mean_absolute_difference_as_percent_of_the_mean_size": 8.5, "mean_absolute_difference_in_changes_between_members_as_percent_of_their_mean_size": 17.4}}}, {"quantity": "the path's highest free energy above the separate reactants at 25 °C, in kJ/mol", "methods_and_checks": ["Each cluster is a free molecule, whose name gives the bond that breaks after a dash, or as atoms 1 and 2 of its SMILES, and one step's rate isn't a film's etch rate. The functionals' values are def2-TZVPD single points by PySCF 2.15.1, in SMD water unless another continuum is named, on B3LYP-D4's structures, which a learned potential proposed, and with B3LYP-D4's vibrations. Any CCSD(T) is Psi4 1.11's DLPNO, with MP2's correction to the basis limit and ωB97M-V's solvation. The separate reactants are the cluster alone, and the etchant with its waters, each at 1 mol/L but for water, which is pure. Every method's barrier is along the path whose top is the lowest found by ωB97M-V, though it may start from a minimum beside that path, and every method's highest free energy is on that same path, which needn't be the lowest by the other methods. These calculations missed their check against measurements. ωB97M-V's barriers are 13 kJ/mol (17%) off on average for molecules in water, and order 49 of 53 clearly different pairs rightly, but its differences are about as far off as the measured ones are large. Against films' etch rates it's 27 kJ/mol (30%) off for Si, Ge and their compounds, and 44 (54%) too low for metals' oxides. It orders only 24 of 35 clear pairs of films rightly, and wrongly makes nitride faster than silica in dilute HF, and Ge slower than Si in H₂O₂.", "Water's own path also runs in such a bath, so a barrier above water's doesn't mean that this etchant slows the step."], "members": [{"member": "GeH₃–SiH₃", "ωB97M-V": 112.9, "PBE0-D3(BJ)": 113.7, "r²SCAN-D4": 115.6, "LC-ωPBE-D3(BJ)": 128.0, "CCSD(T)": 123.3, "ωB97M-V in C-PCM": 108.7}, {"member": "GeH₂(OH)–SiH₃", "ωB97M-V": 87.6, "PBE0-D3(BJ)": 90.6, "r²SCAN-D4": 90.8, "LC-ωPBE-D3(BJ)": 105.4, "CCSD(T)": 96.3, "ωB97M-V in C-PCM": 79.7}, {"member": "GeH(OH)₂–SiH₃", "ωB97M-V": 79.2, "PBE0-D3(BJ)": 80.2, "r²SCAN-D4": 78.9, "LC-ωPBE-D3(BJ)": 97.9, "CCSD(T)": 87.8, "ωB97M-V in C-PCM": 70.8}, {"member": "Ge(OH)₃–SiH₃", "ωB97M-V": 80.9, "PBE0-D3(BJ)": 78.0, "r²SCAN-D4": 77.4, "LC-ωPBE-D3(BJ)": 94.6, "CCSD(T)": 86.6, "ωB97M-V in C-PCM": 70.6}], "agreement": {"margin": 4.0, "all methods": {"on_each_member's_sign": {"agree": 4, "disagree": 0}, "on_each_pair's_order": {"agree": 5, "disagree": 0, "too_close_to_tell": 1}}, "PBE0-D3(BJ) against ωB97M-V": {"on_each_member's_sign": {"agree": 4, "disagree": 0}, "on_each_pair's_order": {"agree": 5, "disagree": 0, "too_close_to_tell": 1}, "mean_difference": 0.475, "mean_absolute_difference_as_percent_of_the_mean_size": 2.1, "mean_absolute_difference_in_changes_between_members_as_percent_of_their_mean_size": 16.6}, "r²SCAN-D4 against ωB97M-V": {"on_each_member's_sign": {"agree": 4, "disagree": 0}, "on_each_pair's_order": {"agree": 5, "disagree": 0, "too_close_to_tell": 1}, "mean_difference": 0.525, "mean_absolute_difference_as_percent_of_the_mean_size": 2.7, "mean_absolute_difference_in_changes_between_members_as_percent_of_their_mean_size": 21.4}, "LC-ωPBE-D3(BJ) against ωB97M-V": {"on_each_member's_sign": {"agree": 4, "disagree": 0}, "on_each_pair's_order": {"agree": 5, "disagree": 0, "too_close_to_tell": 1}, "mean_difference": 16.3, "mean_absolute_difference_as_percent_of_the_mean_size": 18.1, "mean_absolute_difference_in_changes_between_members_as_percent_of_their_mean_size": 16.4}, "CCSD(T) against ωB97M-V": {"on_each_member's_sign": {"agree": 4, "disagree": 0}, "on_each_pair's_order": {"agree": 5, "disagree": 0, "too_close_to_tell": 1}, "mean_difference": 8.35, "mean_absolute_difference_as_percent_of_the_mean_size": 9.3, "mean_absolute_difference_in_changes_between_members_as_percent_of_their_mean_size": 13.2}, "ωB97M-V in C-PCM against ωB97M-V": {"on_each_member's_sign": {"agree": 4, "disagree": 0}, "on_each_pair's_order": {"agree": 5, "disagree": 0, "too_close_to_tell": 1}, "mean_difference": -7.7, "mean_absolute_difference_as_percent_of_the_mean_size": 8.5, "mean_absolute_difference_in_changes_between_members_as_percent_of_their_mean_size": 17.4}}}]}